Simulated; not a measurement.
{"series": "Ordered monolayers: R = 1H,1H,2H,2H-perfluorohexyl; bare monoclinic ZrO₂(-111); 3.38 molecules per nm²", "what_changes": "the head", "about": "These values are gathered from the members' own records, and the series may have further members that aren't given here. A pair of members is compared in the methods that have both. The methods disagree on it if two put it in opposite orders, each by more than any stated margin, and it's otherwise too close to tell if one is within that margin. Signs are counted likewise. A percentage is null where the mean size is within the margin. Agreement between methods doesn't show that they're right.", "quantities": [{"quantity": "the energy of the equation, per molecule, in eV", "methods_and_checks": ["Plane-wave PAW DFT in VASP 6.6.1, at 0 K with no vibrations. rev-vdW-DF2 relaxed the structures, and r²SCAN+rVV10, optB88-vdW and BEEF-vdW are single points on those. These calculations missed our marks against measured monolayers, as their changes of work function are off by 69 to 87%, mostly too negative, and their energies are unchecked. A second, harder search of 55 random layers found a packing over 0.1 eV lower for 3 of them, by up to 0.3 eV (16%). It moved their changes of work function, which depend strongly on the packing, by about 0.14 eV (12%) on average, and by up to 1.6 eV."], "members": [{"member": "R–COOH → RCOO* + H*", "rev-vdW-DF2": -2.51, "r²SCAN+rVV10": -2.85, "optB88-vdW": -2.89, "BEEF-vdW": -2.24}, {"member": "R–PO(OH)₂ → RPO₃H* + H*", "rev-vdW-DF2": -3.39, "r²SCAN+rVV10": -3.8, "optB88-vdW": -3.82, "BEEF-vdW": -2.95}, {"member": "R–SH → RS* + H*", "note": "Protons moved as it relaxed. In each cell the molecules have given 2 to the face, where by the equation they give 3. The values are of the relaxed structure.", "rev-vdW-DF2": -1.63, "r²SCAN+rVV10": -1.89, "optB88-vdW": -1.97, "BEEF-vdW": -1.32}], "agreement": {"margin": 0.1, "all methods": {"on_each_member's_sign": {"agree": 3, "disagree": 0}, "on_each_pair's_order": {"agree": 3, "disagree": 0}}, "r²SCAN+rVV10 against rev-vdW-DF2": {"on_each_member's_sign": {"agree": 3, "disagree": 0}, "on_each_pair's_order": {"agree": 3, "disagree": 0}, "mean_difference": -0.337, "mean_absolute_difference_as_percent_of_the_mean_size": 13.4, "mean_absolute_difference_in_changes_between_members_as_percent_of_their_mean_size": 8.5}, "optB88-vdW against rev-vdW-DF2": {"on_each_member's_sign": {"agree": 3, "disagree": 0}, "on_each_pair's_order": {"agree": 3, "disagree": 0}, "mean_difference": -0.383, "mean_absolute_difference_as_percent_of_the_mean_size": 15.3, "mean_absolute_difference_in_changes_between_members_as_percent_of_their_mean_size": 5.1}, "BEEF-vdW against rev-vdW-DF2": {"on_each_member's_sign": {"agree": 3, "disagree": 0}, "on_each_pair's_order": {"agree": 3, "disagree": 0}, "mean_difference": 0.34, "mean_absolute_difference_as_percent_of_the_mean_size": 13.5, "mean_absolute_difference_in_changes_between_members_as_percent_of_their_mean_size": 9.7}}}, {"quantity": "the change of work function, in eV", "methods_and_checks": ["Plane-wave PAW DFT in VASP 6.6.1, at 0 K with no vibrations. rev-vdW-DF2 relaxed the structures, and r²SCAN+rVV10, optB88-vdW and BEEF-vdW are single points on those. These calculations missed our marks against measured monolayers, as their changes of work function are off by 69 to 87%, mostly too negative, and their energies are unchecked. A second, harder search of 55 random layers found a packing over 0.1 eV lower for 3 of them, by up to 0.3 eV (16%). It moved their changes of work function, which depend strongly on the packing, by about 0.14 eV (12%) on average, and by up to 1.6 eV."], "members": [{"member": "R–COOH → RCOO* + H*", "rev-vdW-DF2": 0.15, "r²SCAN+rVV10": 0.18, "optB88-vdW": 0.17, "BEEF-vdW": 0.27}, {"member": "R–PO(OH)₂ → RPO₃H* + H*", "rev-vdW-DF2": 0.48, "r²SCAN+rVV10": 0.54, "optB88-vdW": 0.49, "BEEF-vdW": 0.58}, {"member": "R–SH → RS* + H*", "note": "Protons moved as it relaxed. In each cell the molecules have given 2 to the face, where by the equation they give 3. The values are of the relaxed structure.", "rev-vdW-DF2": 0.14, "r²SCAN+rVV10": 0.19, "optB88-vdW": 0.16, "BEEF-vdW": 0.23}], "agreement": {"margin": 0.3, "all methods": {"on_each_member's_sign": {"agree": 1, "disagree": 0, "too_close_to_tell": 2}, "on_each_pair's_order": {"agree": 2, "disagree": 0, "too_close_to_tell": 1}}, "r²SCAN+rVV10 against rev-vdW-DF2": {"on_each_member's_sign": {"agree": 1, "disagree": 0, "too_close_to_tell": 2}, "on_each_pair's_order": {"agree": 2, "disagree": 0, "too_close_to_tell": 1}, "mean_difference": 0.0467, "mean_absolute_difference_as_percent_of_the_mean_size": null, "mean_absolute_difference_in_changes_between_members_as_percent_of_their_mean_size": null}, "optB88-vdW against rev-vdW-DF2": {"on_each_member's_sign": {"agree": 1, "disagree": 0, "too_close_to_tell": 2}, "on_each_pair's_order": {"agree": 2, "disagree": 0, "too_close_to_tell": 1}, "mean_difference": 0.0167, "mean_absolute_difference_as_percent_of_the_mean_size": null, "mean_absolute_difference_in_changes_between_members_as_percent_of_their_mean_size": null}, "BEEF-vdW against rev-vdW-DF2": {"on_each_member's_sign": {"agree": 1, "disagree": 0, "too_close_to_tell": 2}, "on_each_pair's_order": {"agree": 2, "disagree": 0, "too_close_to_tell": 1}, "mean_difference": 0.103, "mean_absolute_difference_as_percent_of_the_mean_size": null, "mean_absolute_difference_in_changes_between_members_as_percent_of_their_mean_size": null}}}]}